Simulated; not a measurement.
{"material": "amorphous La₅₈Si₃₇Ti₅ oxynitride with 17% N", "family": "silicate, aluminate and oxynitride glasses", "design": {"Al": 0, "Mg": 0, "Sr": 0, "La": 58, "Y": 0, "Sc": 0, "Ta": 0, "Ti": 5, "nitrogen": 17}, "nominal_atomic_percent": {"La": 22.52, "Si": 14.36, "Ti": 1.94, "O": 50.78, "N": 10.4}, "method": "One small cell of this glass, which a learned potential quenched from the melt. r²SCAN in the DFT code relaxed the atoms without spin, in a cell whose volume the potential had set, and HSE06 was run on the result. A gap lies between a cell's highest filled and lowest empty levels at Γ, so tail and defect states count. The formation energy is from the elements' crystals and O₂ and N₂ molecules, with no correction. The quench is many orders of magnitude faster than any real melt's, and the glass has no hydrogen or pores, so a deposited film may be denser or lighter. This composition may crystallise, unmix or lose nitrogen when it is really melted.", "check_against_measurements": "None of these values has been checked against measurements.", "atoms_in_the_cell": {"La": 18, "N": 8, "O": 41, "Si": 11, "Ti": 2}, "shows_crystalline_order": false, "formation_energy_ev_per_atom": -3.094, "r2scan_gap_ev": 2.901, "hse06_gap_ev": 3.971, "relaxation": {"converged": true, "steps": 9, "energy_change_ev": -0.157, "largest_force_left_ev_per_angstrom": 0.057}, "structure_from_the_learned_potential": {"cubic_cell_side_angstrom": 10.612, "positions_angstrom": {"La": [[10.362, 9.847, 1.472], [4.913, 2.526, 7.312], [1.618, 7.046, 3.19], [9.207, 4.866, 7.438], [5.627, 6.157, 5.774], [8.826, 8.167, 4.777], [2.132, 4.814, 6.02], [0.091, 3.473, 3.012], [7.088, 8.928, 8.677], [7.736, 1.64, 4.773], [1.616, 0.538, 4.994], [4.417, 3.018, 3.411], [4.486, 0.68, 10.47], [3.114, 7.699, 9.837], [6.493, 8.12, 1.68], [7.547, 3.294, 0.477], [1.122, 2.039, 8.833], [9.915, 6.642, 0.22]], "N": [[0.721, 1.104, 2.764], [3.565, 0.799, 2.278], [1.796, 9.022, 8.282], [5.577, 4.522, 9.029], [4.507, 9.638, 8.813], [9.591, 8.832, 7.335], [3.505, 9.389, 6.11], [1.166, 7.617, 5.988]], "O": [[8.687, 4.686, 2.067], [8.433, 8.418, 0.11], [5.034, 9.414, 3.517], [7.975, 9.983, 2.852], [6.759, 1.771, 2.568], [8.25, 0.455, 7.633], [0.771, 5.179, 4.285], [0.684, 3.881, 7.538], [2.324, 9.315, 3.35], [8.033, 5.344, 9.762], [5.126, 3.315, 0.828], [0.97, 5.175, 1.3], [2.36, 2.639, 4.748], [6.378, 4.203, 4.091], [0.117, 6.727, 8.498], [5.885, 7.059, 10.185], [8.334, 5.876, 5.503], [8.977, 3.48, 4.504], [8.71, 1.167, 0.984], [2.303, 2.987, 1.479], [4.414, 4.204, 5.936], [0.226, 0.832, 7.104], [3.572, 2.781, 9.35], [6.535, 1.659, 9.156], [9.041, 2.702, 9.055], [4.044, 8.851, 1.245], [5.455, 1.04, 5.382], [6.426, 10.372, 0.771], [1.722, 0.729, 0.242], [9.398, 10.571, 5.239], [3.512, 6.955, 4.814], [1.184, 7.965, 0.635], [3.55, 6.822, 7.312], [10.068, 7.968, 2.865], [7.45, 2.844, 6.948], [3.3, 5.108, 2.609], [7.11, 6.81, 3.506], [3.262, 5.054, 10.565], [6.568, 8.895, 5.995], [6.906, 6.641, 7.829], [2.919, 0.932, 7.549]], "Si": [[2.868, 7.76, 6.12], [2.476, 4.622, 1.333], [7.456, 0.501, 1.797], [7.862, 1.942, 8.253], [2.031, 1.333, 1.738], [0.528, 8.068, 7.564], [4.443, 3.955, 10.095], [3.694, 9.737, 2.581], [9.609, 10.431, 6.871], [3.178, 9.918, 7.764], [6.534, 5.876, 9.237]], "Ti": [[7.93, 5.024, 3.824], [5.205, 9.832, 5.317]]}}, "structure_relaxed_by_dft": {"cubic_cell_side_angstrom": 10.612, "positions_angstrom": {"La": [[10.381, 9.818, 1.488], [4.914, 2.535, 7.3], [1.648, 7.059, 3.199], [9.222, 4.87, 7.453], [5.658, 6.175, 5.815], [8.828, 8.141, 4.799], [2.136, 4.852, 6.095], [0.186, 3.497, 3.111], [7.11, 8.943, 8.778], [7.717, 1.647, 4.712], [1.628, 0.546, 4.981], [4.38, 3.033, 3.411], [4.492, 0.706, 10.494], [3.112, 7.729, 9.822], [6.474, 8.086, 1.709], [7.545, 3.279, 0.495], [1.111, 1.993, 8.822], [9.96, 6.618, 0.208]], "N": [[0.699, 1.105, 2.768], [3.566, 0.834, 2.31], [1.796, 9.064, 8.303], [5.499, 4.594, 8.954], [4.495, 9.668, 8.823], [9.597, 8.83, 7.35], [3.505, 9.412, 6.119], [1.207, 7.627, 6.011]], "O": [[8.689, 4.672, 2.09], [8.455, 8.368, 0.128], [5.022, 9.418, 3.503], [7.969, 9.949, 2.795], [6.746, 1.717, 2.466], [8.235, 0.444, 7.679], [0.775, 5.243, 4.364], [0.684, 3.874, 7.597], [2.311, 9.334, 3.337], [8.004, 5.328, 9.762], [5.112, 3.355, 0.779], [0.97, 5.175, 1.374], [2.304, 2.698, 4.683], [6.435, 4.098, 4.045], [0.177, 6.729, 8.493], [5.891, 7.054, 10.211], [8.332, 5.843, 5.533], [9.001, 3.454, 4.518], [8.711, 1.109, 0.908], [2.282, 2.986, 1.471], [4.428, 4.183, 5.852], [0.197, 0.82, 7.08], [3.56, 2.794, 9.325], [6.543, 1.726, 9.178], [9.053, 2.7, 9.036], [4.019, 8.902, 1.236], [5.44, 1.029, 5.395], [6.455, 10.304, 0.678], [1.755, 0.727, 0.252], [9.303, 10.553, 5.264], [3.574, 6.99, 4.812], [1.157, 7.965, 0.654], [3.573, 6.842, 7.318], [10.089, 7.96, 2.923], [7.44, 2.829, 6.943], [3.324, 5.086, 2.599], [7.128, 6.755, 3.501], [3.215, 5.062, 10.549], [6.51, 8.818, 5.952], [6.939, 6.681, 7.858], [2.912, 0.966, 7.524]], "Si": [[2.904, 7.767, 6.115], [2.475, 4.614, 1.33], [7.465, 0.447, 1.717], [7.857, 1.948, 8.253], [2.013, 1.331, 1.754], [0.542, 8.087, 7.564], [4.41, 3.993, 10.054], [3.677, 9.764, 2.584], [9.574, 10.425, 6.88], [3.173, 9.952, 7.773], [6.52, 5.89, 9.232]], "Ti": [[7.945, 4.99, 3.814], [5.18, 9.816, 5.307]]}}, "run_times": ["a learned potential's quench at 7 K/ps in LAMMPS, 4 melts to a run, 4 runs (397 to 402 atoms): 2,369 to 2,447 s each on 4 vCPUs (Intel Xeon).", "a learned potential's quench of 6 small cells in LAMMPS (80 atoms): 295 s on 4 vCPUs (AMD EPYC).", "r²SCAN relaxation, 6 runs (80 to 82 atoms): 41 to 102 s each on 16 vCPUs (AMD EPYC, Intel Xeon).", "r²SCAN single point, 6 runs (80 to 82 atoms): 7 to 17 s each on 16 vCPUs (AMD EPYC, Intel Xeon).", "HSE06 single point, 6 runs (80 to 82 atoms): 15 to 29 s each on 16 vCPUs (AMD EPYC, Intel Xeon)."]}